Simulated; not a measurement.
{"series": "Single impacts of H on bare MgO(100), along the normal, aimed at a point 0.1 Å from the highest Mg atom", "what_changes": "the impact's energy", "about": "These values are gathered from the members' own records, and the series may have further members that aren't given here. A pair of members is compared in the methods that have both. The methods disagree on it if two put it in opposite orders, each by more than any stated margin, and it's otherwise too close to tell if one is within that margin. Signs are counted likewise. A percentage is null where the mean size is within the margin. Agreement between methods doesn't show that they're right.", "quantities": [{"quantity": "the share of its energy that the projectile takes away, in %", "methods_and_checks": ["Each value is from one trajectory of a neutral atom into a slab at rest, by Born–Oppenheimer dynamics in VASP in the functional that is named. It hasn't been checked against measurements. The periodic cells are small, which can change what leaves and the damage. Such cells were tested against much larger ones with Ar, on a learned potential. Where either cell lost an atom off its top, both lost as many in about 70%. The counts of broken bonds differed by 28% of their mean. Bonds are judged by distance."], "members": [{"member": "5 eV", "note": "In r²SCAN: The H is reflected, and keeps 4.37 eV (87.5% of its energy). Nothing else leaves within 79 fs. No bond is left broken or new.", "r²SCAN": 87.5}, {"member": "25 eV", "note": "In r²SCAN: The H is reflected, and keeps 21.62 eV (86.5% of its energy). Nothing else leaves within 84 fs. No bond is left broken or new. Its own record lists a doubt.", "r²SCAN": 86.5}]}, {"quantity": "the projectile's greatest depth beneath the host's highest atom, in Å", "methods_and_checks": ["Each value is from one trajectory of a neutral atom into a slab at rest, by Born–Oppenheimer dynamics in VASP in the functional that is named. It hasn't been checked against measurements."], "members": [{"member": "5 eV", "r²SCAN": -1.02}, {"member": "25 eV", "note": "Its own record lists a doubt.", "r²SCAN": -0.61}]}, {"quantity": "the greatest kinetic energy of any of the slab's atoms, in eV", "methods_and_checks": ["Each value is from one trajectory of a neutral atom into a slab at rest, by Born–Oppenheimer dynamics in VASP in the functional that is named. It hasn't been checked against measurements."], "members": [{"member": "5 eV", "r²SCAN": 0.61}, {"member": "25 eV", "note": "Its own record lists a doubt.", "r²SCAN": 3.41}]}, {"quantity": "the potential energy at the step with the greatest force on the projectile, in eV", "methods_and_checks": ["Single points in VASP on structures from one r²SCAN trajectory for each member, counted from the slab at rest and the projectile far away. All the methods share those structures, and what an impact leaves is partly chance, so their agreement doesn't make a jump between members a trend. No such energy has been checked against a measurement."], "members": [{"member": "5 eV", "r²SCAN": 4.78, "r²SCAN+rVV10": 4.74, "PBEsol": 4.63, "RPBE": 4.94}, {"member": "25 eV", "note": "Its own record lists a doubt.", "r²SCAN": 23.61, "r²SCAN+rVV10": 23.57, "PBEsol": 23.29, "RPBE": 23.77}], "agreement": {"margin": 0.2, "all methods": {"on_each_member's_sign": {"agree": 2, "disagree": 0}, "on_each_pair's_order": {"agree": 1, "disagree": 0}}, "r²SCAN+rVV10 against r²SCAN": {"on_each_member's_sign": {"agree": 2, "disagree": 0}, "on_each_pair's_order": {"agree": 1, "disagree": 0}, "mean_difference": -0.04, "mean_absolute_difference_as_percent_of_the_mean_size": 0.3, "mean_absolute_difference_in_changes_between_members_as_percent_of_their_mean_size": 0.0}, "PBEsol against r²SCAN": {"on_each_member's_sign": {"agree": 2, "disagree": 0}, "on_each_pair's_order": {"agree": 1, "disagree": 0}, "mean_difference": -0.235, "mean_absolute_difference_as_percent_of_the_mean_size": 1.7, "mean_absolute_difference_in_changes_between_members_as_percent_of_their_mean_size": 0.9}, "RPBE against r²SCAN": {"on_each_member's_sign": {"agree": 2, "disagree": 0}, "on_each_pair's_order": {"agree": 1, "disagree": 0}, "mean_difference": 0.16, "mean_absolute_difference_as_percent_of_the_mean_size": 1.1, "mean_absolute_difference_in_changes_between_members_as_percent_of_their_mean_size": 0.0}}}]}